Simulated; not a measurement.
{"property": "migration barrier, by several methods", "host": "InP", "host_structure": "zinc-blende", "defect": "interstitial Sn", "charge": 2, "unpaired_electrons": 0, "definition": "The highest point of the lowest path that was found on which the guest can travel without end in at least one direction, counted from the defect's lowest form (a form is a relaxed local minimum), at a fixed charge and spin. As for diffusion in equilibrium, the path needn't pass through that form, though a guest that starts there has to get out of it first. The guest may take a host atom's site while that atom stays beside it (within 3.3 Å for the lowest form, unless the path has a lower one, and about 4.7 Å on the way, or 0.3 Å more in the larger cell). It leaves out the energy to form the defect, and any trapping at others. That path is r²SCAN's, for travel in all three dimensions. A rough first look in r²SCAN tried the charges +4, +2 and 0. This one was taken as the lowest of those over part of the gap. It needn't be the stable one at a given Fermi level.", "in_every_method": "The structures are r²SCAN's, in fixed supercells on the host's r²SCAN lattice, and the other methods' values are at those. A method shares the doubts of those that it builds on. There is no zero-point, thermal or spin–orbit term, and the two functionals have no added dispersion term. The values are for supercells with no spin polarisation, and a state with opposite moments on two parts of the defect can be lower. A charged cell has a uniform background, and no correction, which would nearly cancel in a barrier.", "check_against_measurements": "The measured barriers were of guests and vacancies, mostly in silicon, all under 2.1 eV, and none of a halogen. RPA+ and CCSD(T) came no nearer than r²SCAN. The search can miss a lower form or path, which no later method would mend, and a measured barrier can include trapping or be along a harder direction.", "methods": [{"method": "r²SCAN", "program": "dft", "how": "Plane-wave PAW DFT, on the host's r²SCAN lattice, with the supercell fixed and all atoms free. Forms were relaxed from many starts and joined by climbing-image elastic bands, in r²SCAN at 420 eV, in 64 sites with 2×2×2 k-points. The search then went on from its low forms and hops in 216 sites with one mean-value k-point. In all it took 108 relaxations and 69 bands in r²SCAN. r²SCAN's barrier is from single points on the deciding structures, at 520 eV with 2×2×2 k-points. Those runs were made earlier, and aren't among the times below.", "known_error": "It missed 20 measured barriers in covalent semiconductors by 0.11 eV on average (at worst 0.75 too low).", "barrier_eV": 0.94}, {"method": "HSE06", "program": "dft", "how": "r²SCAN's value, plus the change from r²SCAN to HSE06 in self-consistent single points, in 64 sites at 520 eV with 2×2×2 k-points.", "known_error": "It missed 20 measured barriers in covalent semiconductors by 0.14 eV on average (at worst 0.76 too low).", "barrier_eV": 0.96}, {"method": "RPA+ on r²SCAN's orbitals", "program": "dft", "how": "r²SCAN's value, plus the change from r²SCAN to exact exchange with random-phase correlation and a local short-range correction, evaluated once on r²SCAN's orbitals. That is for the whole cell of 64 sites at 500 eV, without the cores' correlation, at the one k-point (½, ½, 0).", "known_error": "It missed 19 measured barriers in covalent semiconductors by 0.11 eV on average (at worst 0.78 too low). Another k-point moved its change by up to 0.24 eV in a test with a small gap, and by 0.03 or less in four others.", "barrier_eV": 0.87, "each_run_with_its_scf": ["21.1 minutes on 32 vCPUs, with 20 GiB", "26.0 minutes on 32 vCPUs, with 20 GiB"]}, {"method": "RPA+ on HSE06's orbitals", "program": "dft", "how": "HSE06's value, plus the change from HSE06 to exact exchange with random-phase correlation and a local short-range correction, evaluated once on HSE06's orbitals. That is for the whole cell of 64 sites at 500 eV, without the cores' correlation, at the one k-point (½, ½, 0).", "known_error": "It missed 20 measured barriers in covalent semiconductors by 0.11 eV on average (at worst 0.77 too low). Other k-points moved its change by up to 0.05 eV in five hops in Si and Ge.", "barrier_eV": 0.88, "each_run_with_its_scf": ["23.6 minutes on 32 vCPUs, with 28 GiB", "23.6 minutes on 32 vCPUs, with 28 GiB"]}, {"method": "CCSD(T) embedded in RPA+", "program": "dft", "how": "The value in RPA+ on HSE06's orbitals, plus the change when coupled cluster with singles, doubles and perturbative triples replaces it for a region around the defect, in the same cell and at the same k-point. It keeps about 8 to 11 virtual natural orbitals for each occupied one, with an MP2 correction for more. The rest of the crystal stays in RPA+.", "known_error": "It missed 20 measured barriers in covalent semiconductors by 0.11 eV on average (at worst 0.73 too low). A larger region or more virtual orbitals moved it by up to 0.03 eV in five simple closed-shell hops.", "why_null": "It wasn't run, since a region of whole shells, with all the nearest neighbours of the atoms that change, would have over about 48 occupied orbitals, the limit that was set for these machines' memory.", "barrier_eV": null}], "structures": {"about": "r²SCAN's places in the smaller cell, in Å, of the atoms near the change, at the minimum and then at the saddle, where like atoms are paired by nearness. The saddle needn't lie beside the minimum, so the arrows needn't show a single hop, and an atom's periodic image may be nearer to the guest than the place that is shown.", "unit_cell_ang": [[5.907, 0.0, 0.0], [0.0, 5.907, 0.0], [0.0, 0.0, 5.907]], "supercell_ang": [[0.0, 0.0, 11.814], [11.814, 0.0, 0.0], [0.0, 11.814, 0.0]], "atoms": ["Sn 0.00 0.00 0.00 → 1.00 0.10 1.00", "P 1.53 1.53 1.53 → 0.71 2.16 2.25", "In 3.15 0.00 0.00 → 3.33 -0.48 -0.47", "P 4.47 1.51 -1.51 → 4.41 1.51 -1.48", "P 4.47 -1.51 1.51 → 4.49 -1.55 1.48", "P 1.53 -1.53 -1.53 → 1.49 -1.68 -1.73", "In 3.03 3.03 3.03 → 3.01 3.02 3.02", "In 0.00 3.15 0.00 → -0.17 3.13 -0.03", "P -1.53 -1.53 1.53 → -1.31 -1.37 1.46", "P -1.53 1.53 -1.53 → -1.43 1.46 -1.49", "In 0.00 0.00 3.15 → -0.36 0.01 3.60", "In 0.00 -3.15 0.00 → 0.04 -3.06 -0.08", "In -3.15 0.00 0.00 → -2.94 0.03 -0.01", "In 0.00 0.00 -3.15 → 0.02 -0.02 -3.02", "P 1.47 4.44 4.44 → 1.48 4.47 4.47"]}, "run_times": ["r²SCAN single point, in the DFT code, 2 runs (65 atoms): 24 s each on 16 vCPUs (AMD EPYC).", "HSE06 single point, in the DFT code, 2 runs (65 atoms): 136 to 150 s each on 16 vCPUs (AMD EPYC).", "RPA+ single point on r²SCAN's orbitals, in the DFT code, 2 runs (65 atoms): 1,266 to 1,562 s each on 32 vCPUs (AMD EPYC).", "RPA+ single point on HSE06's orbitals, in the DFT code, 2 runs (65 atoms): 1,417 to 1,419 s each on 32 vCPUs (AMD EPYC)."]}